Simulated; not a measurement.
{"series": "Adsorption of compounds of Ru on β-Si₃N₄(0001) with 6.0 OH and 6.0 NH per nm²", "what_changes": "the ligands", "about": "These values are gathered from the members' own records, and the series may have further members that aren't given here. A pair of members is compared in the methods that have both. The methods disagree on it if two put it in opposite orders, each by more than any stated margin, and it's otherwise too close to tell if one is within that margin. Signs are counted likewise. A percentage is null where the mean size is within the margin. Agreement between methods doesn't show that they're right.", "quantities": [{"quantity": "adsorption energy, in eV", "methods_and_checks": ["Plane-wave PAW DFT, with one adsorbate in a periodic slab's cell. A learned potential proposed the poses, r²SCAN+rVV10 relaxed the best, and the other functionals took its lowest structure, which they relaxed again on metals and left as it was elsewhere, so another form may be lower in them. Each value is for the lowest structure found in which the adsorbate stays whole, counted from the clean slab and the free adsorbate, and is negative for binding. A member that reacted in every start, or in effect in its lowest structure, is missing. Reactions weren't searched for and no barrier was calculated, so a member with no remark on a lower product may be only metastable too. Members can also differ in their cell, as each one's coverage shows, and unlike surfaces in their slab's thickness and in how fully they're ended."], "members": [{"member": "RuO4", "note": "0.7 per nm²; hydrogen-bonded; counted from a metastable form of the clean slab; its class is unchecked against measurements", "r²SCAN+rVV10": -0.49, "rev-vdW-DF2": -0.33, "RPBE-D3": -0.44, "HSE06-D3": -0.5, "ωB97M-V": -0.47}, {"member": "RuCp2", "note": "0.7 per nm²; no bond to the surface; counted from a metastable form of the clean slab; its class is unchecked against measurements", "r²SCAN+rVV10": -0.64, "rev-vdW-DF2": -0.53, "RPBE-D3": -0.58, "HSE06-D3": -0.67, "ωB97M-V": -0.69}, {"member": "Ru(EtCp)2", "note": "0.7 per nm²; no bond to the surface; counted from a metastable form of the clean slab; its class is unchecked against measurements", "r²SCAN+rVV10": -0.85, "rev-vdW-DF2": -0.73, "RPBE-D3": -0.77, "HSE06-D3": -0.91, "ωB97M-V": -0.92}], "agreement": {"margin": 0.05, "all methods": {"on_each_member's_sign": {"agree": 3, "disagree": 0}, "on_each_pair's_order": {"agree": 3, "disagree": 0}}, "rev-vdW-DF2 against r²SCAN+rVV10": {"on_each_member's_sign": {"agree": 3, "disagree": 0}, "on_each_pair's_order": {"agree": 3, "disagree": 0}, "mean_difference": 0.13, "mean_absolute_difference_as_percent_of_the_mean_size": 19.7, "mean_absolute_difference_in_changes_between_members_as_percent_of_their_mean_size": 13.9}, "RPBE-D3 against r²SCAN+rVV10": {"on_each_member's_sign": {"agree": 3, "disagree": 0}, "on_each_pair's_order": {"agree": 3, "disagree": 0}, "mean_difference": 0.0633, "mean_absolute_difference_as_percent_of_the_mean_size": 9.6, "mean_absolute_difference_in_changes_between_members_as_percent_of_their_mean_size": 8.3}, "HSE06-D3 against r²SCAN+rVV10": {"on_each_member's_sign": {"agree": 3, "disagree": 0}, "on_each_pair's_order": {"agree": 3, "disagree": 0}, "mean_difference": -0.0333, "mean_absolute_difference_as_percent_of_the_mean_size": 5.1, "mean_absolute_difference_in_changes_between_members_as_percent_of_their_mean_size": 13.9}, "ωB97M-V against r²SCAN+rVV10": {"on_each_member's_sign": {"agree": 3, "disagree": 0}, "on_each_pair's_order": {"agree": 3, "disagree": 0}, "mean_difference": -0.0333, "mean_absolute_difference_as_percent_of_the_mean_size": 7.1, "mean_absolute_difference_in_changes_between_members_as_percent_of_their_mean_size": 25.0}}}]}